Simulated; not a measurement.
{"material": "Fddd TiSi₂(001) on Ibam SiS₂(100)", "family": "metals on semiconductors and insulators", "design": {"substrate": "SiS2", "film": "TiSi2", "fit": 1}, "method": "One abrupt interface between two stoichiometric slabs in vacuum, at 0 K, with the film strained to the substrate. Each crystal was relaxed beforehand in r²SCAN+rVV10 in VASP. The learned potential PET-MAD ranked its faces and endings, and with D3 chose the arrangement, and but for a ferromagnet set the film's thinning and inner displacements and each slab's far face, which DFT holds as they are. r²SCAN+rVV10 in our DFT code (PAW, 480 eV, dipole correction) relaxed up to 6 Å on each side of the interface, and the same atoms of each slab alone, for up to three pairs of endings. The values are those of the pair with the highest work of separation less what its two cuts cost in the potential. Band edges are those of the unstrained bulk crystals in HSE06, plus any spin–orbit shift from r²SCAN in VASP, lined up by the atoms' potentials in each slab's middle, and followed to the interface along any field there.", "check_against_measurements": {"summary": "The barriers were compared with published measurements on 249 pairs, whatever face was measured and with a pair's two barriers related by its measured gap, and were 0.45 eV off for electrons and 0.53 for holes (root mean square), with the largest misses on wide gaps. Their differences between two substrates under one metal beat predicting none, though for electrons only narrowly without the gaps of over 5 eV, but those between two metals on one substrate didn't: they were 0.44 eV off against 0.38, though 70% of those measured at 0.2 eV or more had the right sign. The works were compared with those of 62 pairs, mostly from liquid drops on ceramics or glass and then raised by 28% (the median by which the solid metals' calculated surface energies exceed their liquids' measured surface tensions), and were 0.76 J/m² too high on average, most of all on nitrides, SiC and diamond, and their differences were worse than predicting none (1.04 against 0.54 J/m²). The dipole is unchecked. Where two metals' barriers were calculated to differ by 0.65 eV or more, the measured difference was typically a third of that, so a ranking of metals is the calculation's, and may not hold in real contacts. The 25 electron barriers that were calculated at 0.6 eV or less, with 1.5 eV or more for holes, were 0.5 eV too low on average. About a fifth of the library was added after this comparison: most of its magnets, ordered alloys and semimetals, every crystal of over 24 atoms, and those with Pr, Nd or a noble gas. Eleven electron barriers with those metals, seven of them Cr's, were then 0.77 eV off, or 0.43 without Cr on BN, which was 2.2 eV too low. Three more were stopped unfinished.", "properties": {"electron barrier": {"bar": "missed, with an error in a change of substrate of 0.63 eV, against a bar of 0.40 and 1.31 for predicting no change", "least_change_taken_as_resolved": "0.65 eV"}, "hole barrier": {"bar": "missed, with an error in a change of substrate of 0.80 eV, against a bar of 0.40 and 1.71 for predicting no change", "least_change_taken_as_resolved": "0.8 eV"}}, "failed": {"a barrier's change between two metals on one substrate": "an error of 0.44 eV, against a bar of 0.40 and 0.38 for predicting no change", "work of separation": "an error in a change of 1.04 J/m², against a bar of 0.45 and 0.54 for predicting no change"}}, "known_limit": "Against measurements of liquid metals on crystals with a gap, this method's works of separation did worse than predicting no change. They are those of ideal, clean faces, and can be many times the measured ones, above all on diamond, SiC and nitrides. Our DFT code often warns that a k-mesh, which is shifted off Γ, lacks the crystal's symmetry. For 107 bulk crystals with that warning, the HSE06 gaps were within 0.1 eV of VASP's. Its effect on the slabs is untested.", "warnings": ["Nothing tests whether the two crystals would react, or whether this interface could be grown. Other faces, endings or oxygen contents can give very different values."], "caution": "Some of these results are doubtful; see the notes after them.", "substrate": {"formula": "SiS2", "space_group": "Ibam", "lattice_lengths_A": [5.58, 9.494, 5.525], "face": "(100)", "cells_in_the_ending": 1, "outer_planes_before_relaxing": "S₂, Si₂ at 1.2 Å, S₂ at 2.3 Å, S₂ at 2.8 Å", "hse06_gap_eV": 3.88, "spin_orbit_coupling_included": false, "bare_ionisation_energy_eV": 6.87, "bare_electron_affinity_eV": 3.0}, "film": {"formula": "TiSi2", "space_group": "Fddd", "lattice_lengths_A": [4.777, 8.226, 8.508], "face": "(001)", "cells_in_the_ending": 1, "outer_planes_before_relaxing": "TiSi₂, TiSi₂ at 2.1 Å", "bare_work_function_eV": 3.65}, "fit": "8 cells of TiSi₂(001) on 3 of SiS₂(100), with [110] along [010], in 157.3 Å² and 270 atoms; the film is strained by +0.4% and −0.3% in the plane and +0.3% along its normal", "values": {"electron_barrier_eV": 1.15, "hole_barrier_eV": 2.73, "work_of_separation_J_per_m2": 0.45, "shortest_distance_across_A": 2.51, "interface_dipole_eV": -0.5}, "standard_errors": {}, "definitions": {"electron_barrier_eV": "The substrate's conduction edge less the Fermi level.", "hole_barrier_eV": "The Fermi level less the substrate's valence edge.", "work_of_separation_J_per_m2": "The energy to part the interface into two relaxed slabs, with the film still strained.", "shortest_distance_across_A": "The shortest distance between an atom of the substrate and one of the film.", "interface_dipole_eV": "How far joining raises the film's levels against the substrate's, from where a common vacuum level puts them."}, "search": ["the learned potential PET-MAD, with D3's dispersion, relaxed 32 placings, and has a work of separation of 0.48 J/m² for this one", "SiS₂ ends, before relaxing and in one cell of its face, in S₂, Si₂ at 1.2 Å, S₂ at 2.3 Å, S₂ at 2.8 Å", "TiSi₂ ends, before relaxing and in one cell of its face, in TiSi₂, TiSi₂ at 2.1 Å"], "other_endings": [], "bonding": "shortest distance across 2.51 Å (Ti–S, the film's atom first); contacts within 1.17 times their covalent radii and 0.7 Å of both atoms' shortest: Ti–S 3.8 per nm² at 2.51–2.79 Å, Ti–Si 0.6 per nm² at 2.70 Å", "structure": {"cell_A": [[0.0, 9.494, 0.0], [-16.574, 0.0, 0.0], [0.0, 0.0, 46.08]], "symbols": "S S Si Si S S S S Si Si S S S S Si Si S S S S Si Si S S S S Si Si S S S S Si Si S S S S Si Si S S S S Si Si S S S S Si Si S S S S Si Si S S S S Si Si S S S S Si Si S S S S Si Si S S S S Si Si S S S S Si Si S S S S Si Si S S S S Si Si S S S S Si Si S S S S Si Si S S S S Si Si S S S S Si Si S S Ti Si Si Ti Si Si Ti Si Si Ti Si Si Ti Si Si Ti Si Si Ti Si Si Ti Si Si Ti Si Si Ti Si Si Ti Si Si Ti Si Si Ti Si Si Ti Si Si Ti Si Si Ti Si Si Ti Si Si Ti Si Si Ti Si Si Ti Si Si Ti Si Si Ti Si Si Ti Si Si Ti Si Si Ti Si Si Ti Si Si Ti Si Si Ti Si Si Ti Si Si Ti Si Si Ti Si Si Ti Si Si Ti Si Si Ti Si Si Ti Si Si Ti Si Si Ti Si Si Ti Si Si Ti Si Si Ti Si Si Ti Si Si Ti Si Si Ti Si Si Ti Si Si Ti Si Si Ti Si Si Ti Si Si Ti Si Si", "substrate_atoms": 126, "positions_from_the_learned_potential_A": [[-8.27, 8.35, 6.88], [-11.03, 1.13, 6.89], [-9.65, 9.48, 8.04], [-6.89, 9.48, 8.05], [-8.27, 1.13, 9.2], [-11.03, 8.33, 9.19], [-11.04, 3.62, 9.74], [-8.28, 5.87, 9.75], [-6.9, 4.74, 10.92], [-9.66, 4.74, 10.92], [-11.04, 5.87, 12.09], [-8.28, 3.61, 12.08], [-8.29, 8.37, 12.55], [-11.05, 1.13, 12.55], [-9.67, 0.0, 13.71], [-6.91, 0.0, 13.71], [-8.29, 1.13, 14.88], [-11.05, 8.37, 14.88], [-11.05, 3.62, 15.34], [-8.29, 5.88, 15.34], [-6.91, 4.75, 16.5], [-9.67, 4.75, 16.5], [-11.05, 5.88, 17.67], [-8.29, 3.62, 17.67], [-8.29, 8.37, 18.13], [-11.05, 1.13, 18.13], [-9.67, 0.0, 19.29], [-6.91, 0.0, 19.29], [-8.29, 1.13, 20.46], [-11.05, 8.37, 20.46], [-11.12, 3.52, 21.04], [-8.3, 5.75, 20.98], [-6.93, 4.64, 22.16], [-9.68, 4.64, 22.15], [-11.02, 5.81, 23.34], [-8.3, 3.5, 23.33], [-8.31, 7.31, 24.61], [-10.72, 0.44, 23.8], [-9.76, 8.72, 25.32], [-6.87, 8.74, 25.33], [-8.33, 0.57, 26.3], [-4.99, 7.91, 26.15], [-2.75, 8.35, 6.88], [-5.51, 1.13, 6.89], [-4.13, 9.48, 8.04], [-1.36, 9.48, 8.05], [-2.74, 1.13, 9.2], [-5.51, 8.33, 9.19], [-5.52, 3.62, 9.74], [-2.75, 5.87, 9.75], [-1.37, 4.74, 10.92], [-4.13, 4.74, 10.92], [-5.52, 5.87, 12.09], [-2.75, 3.61, 12.08], [-2.76, 8.37, 12.55], [-5.52, 1.13, 12.55], [-4.14, 0.0, 13.71], [-1.38, 0.0, 13.71], [-2.76, 1.13, 14.88], [-5.52, 8.37, 14.88], [-5.52, 3.62, 15.34], [-2.76, 5.88, 15.34], [-1.38, 4.75, 16.5], [-4.14, 4.75, 16.5], [-5.52, 5.88, 17.67], [-2.76, 3.62, 17.67], [-2.76, 8.37, 18.13], [-5.52, 1.13, 18.13], [-4.14, 0.0, 19.29], [-1.38, 0.0, 19.29], [-2.76, 1.13, 20.46], [-5.52, 8.37, 20.46], [-5.49, 3.52, 21.04], [-2.83, 5.98, 21.05], [-1.39, 4.87, 22.16], [-4.16, 4.76, 22.17], [-5.59, 5.81, 23.34], [-2.73, 3.7, 23.35], [-2.42, 9.08, 23.81], [-5.92, 0.45, 23.82], [-4.17, 0.01, 24.92], [-1.47, 0.78, 25.32], [-3.34, 1.59, 26.15], [-0.03, 8.94, 26.3], [-13.79, 8.35, 6.88], [-16.56, 1.13, 6.89], [-15.18, 9.48, 8.04], [-12.41, 9.48, 8.05], [-13.79, 1.13, 9.2], [-16.56, 8.33, 9.19], [-16.56, 3.62, 9.74], [-13.8, 5.87, 9.75], [-12.42, 4.74, 10.92], [-15.18, 4.74, 10.92], [-16.57, 5.87, 12.09], [-13.8, 3.61, 12.08], [-13.81, 8.37, 12.55], [-16.57, 1.13, 12.55], [-15.19, 0.0, 13.71], [-12.43, 0.0, 13.71], [-13.81, 1.13, 14.88], [-16.57, 8.37, 14.88], [-16.57, 3.62, 15.34], [-13.81, 5.88, 15.34], [-12.43, 4.75, 16.5], [-15.19, 4.75, 16.5], [-16.57, 5.88, 17.67], [-13.81, 3.62, 17.67], [-13.81, 8.37, 18.13], [-16.57, 1.13, 18.13], [-15.19, 0.0, 19.29], [-12.43, 0.0, 19.29], [-13.81, 1.13, 20.46], [-16.57, 8.37, 20.46], [-0.02, 3.75, 20.98], [-13.78, 5.98, 21.05], [-12.45, 4.75, 22.16], [-15.21, 4.87, 22.16], [-0.02, 6.0, 23.34], [-13.87, 3.7, 23.34], [-14.21, 9.07, 23.8], [-0.02, 2.21, 24.62], [-15.16, 0.77, 25.31], [-12.46, 9.49, 24.91], [-13.28, 1.59, 26.14], [-11.64, 7.9, 26.13], [-0.03, 2.38, 39.2], [-15.1, 0.02, 39.19], [-13.96, 2.37, 39.19], [-0.03, 0.01, 37.12], [-13.84, 9.48, 37.08], [-15.22, 2.41, 37.08], [-14.53, 1.19, 34.97], [-13.12, 3.59, 34.98], [-15.94, 8.29, 34.98], [-14.53, 3.57, 32.87], [-15.93, 1.15, 32.9], [-13.13, 1.23, 32.87], [-0.03, 2.38, 30.83], [-15.23, 0.01, 30.83], [-13.87, 2.35, 30.73], [-12.55, 2.26, 28.53], [-14.02, 9.46, 28.77], [-15.28, 2.36, 28.67], [-8.31, 2.38, 39.2], [-6.81, 0.02, 39.19], [-5.68, 2.37, 39.19], [-8.32, 0.01, 37.12], [-5.55, 9.48, 37.08], [-6.93, 2.41, 37.08], [-6.24, 1.19, 34.97], [-4.83, 3.59, 34.98], [-7.65, 8.29, 34.98], [-6.24, 3.57, 32.87], [-7.66, 1.21, 32.86], [-4.84, 1.23, 32.87], [-8.31, 2.41, 30.68], [-6.95, 0.05, 30.82], [-5.51, 2.37, 30.73], [-4.08, 2.28, 28.54], [-5.73, 0.06, 28.78], [-6.7, 2.5, 28.62], [-4.17, 4.76, 39.2], [-2.67, 2.4, 39.19], [-1.53, 4.74, 39.19], [-4.17, 2.38, 37.12], [-1.41, 2.36, 37.08], [-2.79, 4.78, 37.08], [-2.1, 3.57, 34.97], [-0.69, 5.97, 34.98], [-3.51, 1.17, 34.98], [-2.11, 5.94, 32.87], [-3.51, 3.54, 32.86], [-0.7, 3.62, 32.89], [-4.17, 4.76, 30.74], [-2.76, 2.41, 30.74], [-1.42, 4.73, 30.76], [-0.03, 4.81, 28.63], [-1.36, 2.35, 28.68], [-2.71, 4.63, 28.63], [-0.03, 7.13, 39.2], [-15.1, 4.77, 39.19], [-13.96, 7.12, 39.19], [-0.03, 4.76, 37.12], [-13.84, 4.73, 37.08], [-15.22, 7.16, 37.08], [-14.53, 5.94, 34.97], [-13.12, 8.34, 34.98], [-15.94, 3.54, 34.98], [-14.52, 8.3, 32.89], [-15.94, 5.92, 32.85], [-13.12, 5.97, 32.86], [-0.03, 7.1, 30.67], [-15.2, 4.79, 30.75], [-13.79, 7.11, 30.74], [-12.37, 7.25, 28.53], [-13.95, 4.57, 28.62], [-14.98, 7.05, 28.64], [-12.46, 4.76, 39.2], [-10.95, 2.4, 39.19], [-9.82, 4.74, 39.19], [-12.46, 2.38, 37.12], [-9.7, 2.36, 37.08], [-11.08, 4.78, 37.08], [-10.39, 3.57, 34.97], [-8.98, 5.97, 34.98], [-11.8, 1.17, 34.98], [-10.39, 5.94, 32.87], [-11.8, 3.55, 32.86], [-8.98, 3.6, 32.85], [-12.46, 4.76, 30.72], [-11.12, 2.4, 30.74], [-9.72, 4.73, 30.75], [-8.31, 4.71, 28.63], [-9.93, 2.47, 28.64], [-10.97, 4.94, 28.62], [-8.31, 7.13, 39.2], [-6.81, 4.77, 39.19], [-5.68, 7.12, 39.19], [-8.32, 4.76, 37.12], [-5.55, 4.73, 37.08], [-6.93, 7.16, 37.08], [-6.24, 5.94, 34.97], [-4.83, 8.34, 34.98], [-7.65, 3.54, 34.98], [-6.25, 8.31, 32.89], [-7.64, 5.89, 32.88], [-4.84, 5.98, 32.86], [-8.32, 7.14, 30.83], [-6.92, 4.79, 30.75], [-5.58, 7.11, 30.74], [-4.27, 7.23, 28.54], [-5.63, 4.87, 28.63], [-6.98, 7.16, 28.68], [-4.17, 0.01, 39.2], [-2.67, 7.14, 39.19], [-1.53, 9.49, 39.19], [-4.17, 7.13, 37.12], [-1.41, 7.1, 37.08], [-2.79, 0.04, 37.08], [-2.1, 8.31, 34.97], [-0.69, 1.22, 34.98], [-3.51, 5.92, 34.98], [-2.1, 1.2, 32.89], [-3.51, 8.29, 32.87], [-0.69, 8.3, 32.87], [-4.17, 0.01, 30.76], [-2.84, 7.15, 30.73], [-1.39, 9.46, 30.83], [-0.03, 9.47, 28.69], [-1.65, 7.0, 28.61], [-2.61, 9.45, 28.78], [-12.46, 0.01, 39.2], [-10.95, 7.14, 39.19], [-9.82, 9.49, 39.19], [-12.46, 7.13, 37.12], [-9.7, 7.1, 37.08], [-11.08, 0.04, 37.08], [-10.39, 8.31, 34.97], [-8.98, 1.22, 34.98], [-11.8, 5.92, 34.98], [-10.4, 1.22, 32.89], [-11.79, 8.28, 32.87], [-8.99, 8.36, 32.9], [-12.46, 0.01, 30.76], [-11.05, 7.17, 30.73], [-9.68, 0.01, 30.82], [-8.31, 0.04, 28.69], [-9.63, 7.16, 28.67], [-10.9, 0.05, 28.77]], "relaxed_positions_A": [[-8.27, 8.35, 6.88], [-11.03, 1.13, 6.89], [-9.65, 9.48, 8.04], [-6.89, 9.48, 8.05], [-8.27, 1.13, 9.2], [-11.03, 8.33, 9.19], [-11.04, 3.62, 9.74], [-8.28, 5.87, 9.75], [-6.9, 4.74, 10.92], [-9.66, 4.74, 10.92], [-11.04, 5.87, 12.09], [-8.28, 3.61, 12.08], [-8.29, 8.37, 12.55], [-11.05, 1.13, 12.55], [-9.67, 0.0, 13.71], [-6.91, 0.0, 13.71], [-8.29, 1.13, 14.88], [-11.05, 8.37, 14.88], [-11.05, 3.62, 15.34], [-8.29, 5.88, 15.34], [-6.91, 4.75, 16.5], [-9.67, 4.75, 16.5], [-11.05, 5.88, 17.67], [-8.29, 3.62, 17.67], [-8.29, 8.37, 18.13], [-11.05, 1.13, 18.13], [-9.67, 0.0, 19.29], [-6.91, 0.0, 19.29], [-8.29, 1.13, 20.46], [-11.05, 8.37, 20.46], [-11.13, 3.56, 20.97], [-8.34, 5.79, 20.94], [-6.96, 4.68, 22.13], [-9.7, 4.66, 22.12], [-11.06, 5.81, 23.3], [-8.33, 3.53, 23.28], [-8.34, 7.41, 24.89], [-10.87, 0.28, 23.59], [-9.85, 8.81, 25.24], [-7.0, 8.77, 26.16], [-8.97, 0.92, 26.26], [-4.86, 7.65, 26.16], [-2.75, 8.35, 6.88], [-5.51, 1.13, 6.89], [-4.13, 9.48, 8.04], [-1.36, 9.48, 8.05], [-2.74, 1.13, 9.2], [-5.51, 8.33, 9.19], [-5.52, 3.62, 9.74], [-2.75, 5.87, 9.75], [-1.37, 4.74, 10.92], [-4.13, 4.74, 10.92], [-5.52, 5.87, 12.09], [-2.75, 3.61, 12.08], [-2.76, 8.37, 12.55], [-5.52, 1.13, 12.55], [-4.14, 0.0, 13.71], [-1.38, 0.0, 13.71], [-2.76, 1.13, 14.88], [-5.52, 8.37, 14.88], [-5.52, 3.62, 15.34], [-2.76, 5.88, 15.34], [-1.38, 4.75, 16.5], [-4.14, 4.75, 16.5], [-5.52, 5.88, 17.67], [-2.76, 3.62, 17.67], [-2.76, 8.37, 18.13], [-5.52, 1.13, 18.13], [-4.14, 0.0, 19.29], [-1.38, 0.0, 19.29], [-2.76, 1.13, 20.46], [-5.52, 8.37, 20.46], [-5.53, 3.56, 21.0], [-2.85, 5.98, 21.0], [-1.43, 4.86, 22.13], [-4.21, 4.78, 22.14], [-5.63, 5.86, 23.29], [-2.78, 3.72, 23.32], [-2.63, 9.09, 23.78], [-6.18, 0.6, 24.49], [-4.31, -0.08, 25.09], [-1.56, 0.75, 25.22], [-3.33, 1.54, 26.2], [-0.09, 8.94, 26.22], [-13.79, 8.35, 6.88], [-16.56, 1.13, 6.89], [-15.18, 9.48, 8.04], [-12.41, 9.48, 8.05], [-13.79, 1.13, 9.2], [-16.56, 8.33, 9.19], [-16.56, 3.62, 9.74], [-13.8, 5.87, 9.75], [-12.42, 4.74, 10.92], [-15.18, 4.74, 10.92], [-16.57, 5.87, 12.09], [-13.8, 3.61, 12.08], [-13.81, 8.37, 12.55], [-16.57, 1.13, 12.55], [-15.19, 0.0, 13.71], [-12.43, 0.0, 13.71], [-13.81, 1.13, 14.88], [-16.57, 8.37, 14.88], [-16.57, 3.62, 15.34], [-13.81, 5.88, 15.34], [-12.43, 4.75, 16.5], [-15.19, 4.75, 16.5], [-16.57, 5.88, 17.67], [-13.81, 3.62, 17.67], [-13.81, 8.37, 18.13], [-16.57, 1.13, 18.13], [-15.19, 0.0, 19.29], [-12.43, 0.0, 19.29], [-13.81, 1.13, 20.46], [-16.57, 8.37, 20.46], [-0.06, 3.75, 20.93], [-13.81, 5.97, 20.98], [-12.47, 4.76, 22.12], [-15.24, 4.86, 22.11], [-0.04, 5.99, 23.3], [-13.9, 3.69, 23.28], [-14.33, 8.98, 23.72], [-0.1, 2.15, 24.48], [-15.24, 0.74, 25.2], [-12.56, 9.41, 24.79], [-13.37, 1.53, 26.01], [-11.72, 7.88, 26.04], [0.01, 2.38, 39.25], [-15.06, 0.02, 39.23], [-13.92, 2.36, 39.24], [0.01, 0.0, 37.16], [-13.8, 9.47, 37.12], [-15.18, 2.4, 37.12], [-14.49, 1.19, 35.02], [-13.08, 3.59, 35.02], [-15.9, 8.28, 35.02], [-14.49, 3.55, 32.91], [-15.9, 1.15, 32.95], [-13.08, 1.22, 32.9], [0.01, 2.39, 30.86], [-15.21, 0.02, 30.84], [-13.86, 2.34, 30.75], [-12.53, 2.25, 28.57], [-14.02, 9.46, 28.78], [-15.32, 2.34, 28.65], [-8.27, 2.38, 39.25], [-6.77, 0.02, 39.23], [-5.63, 2.36, 39.24], [-8.27, 0.0, 37.16], [-5.51, 9.47, 37.12], [-6.89, 2.4, 37.12], [-6.2, 1.19, 35.02], [-4.79, 3.59, 35.02], [-7.61, 8.28, 35.02], [-6.2, 3.56, 32.91], [-7.62, 1.18, 32.88], [-4.79, 1.21, 32.91], [-8.27, 2.42, 30.65], [-6.9, 0.04, 30.77], [-5.49, 2.34, 30.78], [-4.02, 2.31, 28.61], [-5.67, 0.0, 28.7], [-6.62, 2.45, 28.65], [-4.13, 4.75, 39.25], [-2.63, 2.39, 39.23], [-1.49, 4.74, 39.24], [-4.13, 2.37, 37.16], [-1.37, 2.35, 37.12], [-2.75, 4.78, 37.12], [-2.06, 3.56, 35.02], [-0.65, 5.96, 35.02], [-3.47, 1.16, 35.02], [-2.07, 5.94, 32.91], [-3.47, 3.53, 32.9], [-0.66, 3.61, 32.94], [-4.13, 4.74, 30.74], [-2.7, 2.4, 30.77], [-1.38, 4.72, 30.8], [0.01, 4.78, 28.66], [-1.26, 2.34, 28.68], [-2.62, 4.65, 28.66], [0.01, 7.12, 39.25], [-15.06, 4.76, 39.23], [-13.92, 7.11, 39.24], [0.01, 4.75, 37.16], [-13.8, 4.72, 37.12], [-15.18, 7.15, 37.12], [-14.49, 5.93, 35.02], [-13.08, 8.33, 35.02], [-15.9, 3.54, 35.02], [-14.48, 8.3, 32.92], [-15.9, 5.91, 32.89], [-13.07, 5.95, 32.9], [0.01, 7.1, 30.68], [-15.14, 4.78, 30.78], [-13.75, 7.1, 30.78], [-12.33, 7.26, 28.56], [-13.94, 4.57, 28.62], [-14.92, 7.05, 28.67], [-12.42, 4.75, 39.25], [-10.91, 2.39, 39.23], [-9.78, 4.74, 39.24], [-12.42, 2.37, 37.16], [-9.66, 2.35, 37.12], [-11.03, 4.78, 37.12], [-10.35, 3.56, 35.02], [-8.93, 5.96, 35.02], [-11.76, 1.16, 35.02], [-10.34, 5.94, 32.91], [-11.76, 3.55, 32.9], [-8.94, 3.58, 32.88], [-12.42, 4.75, 30.72], [-11.12, 2.36, 30.81], [-9.7, 4.73, 30.78], [-8.28, 4.72, 28.68], [-9.99, 2.57, 28.7], [-10.91, 4.99, 28.6], [-8.27, 7.12, 39.25], [-6.77, 4.76, 39.23], [-5.63, 7.11, 39.24], [-8.27, 4.75, 37.16], [-5.51, 4.72, 37.12], [-6.89, 7.15, 37.12], [-6.2, 5.93, 35.02], [-4.79, 8.33, 35.02], [-7.61, 3.54, 35.02], [-6.21, 8.31, 32.91], [-7.61, 5.9, 32.93], [-4.79, 5.97, 32.9], [-8.27, 7.1, 30.82], [-6.88, 4.77, 30.8], [-5.55, 7.1, 30.76], [-4.22, 7.18, 28.57], [-5.64, 4.79, 28.66], [-6.94, 7.14, 28.66], [-4.13, 0.0, 39.25], [-2.63, 7.14, 39.23], [-1.49, 9.48, 39.24], [-4.13, 7.12, 37.16], [-1.37, 7.1, 37.12], [-2.75, 0.03, 37.12], [-2.06, 8.31, 35.02], [-0.65, 1.21, 35.02], [-3.47, 5.91, 35.02], [-2.06, 1.2, 32.93], [-3.48, 8.29, 32.91], [-0.64, 8.3, 32.91], [-4.13, 0.01, 30.74], [-2.79, 7.15, 30.78], [-1.34, 9.47, 30.85], [-0.01, 9.49, 28.66], [-1.62, 7.01, 28.68], [-2.55, 9.45, 28.8], [-12.42, 0.0, 39.25], [-10.91, 7.14, 39.23], [-9.78, 9.48, 39.24], [-12.42, 7.12, 37.16], [-9.66, 7.1, 37.12], [-11.03, 0.03, 37.12], [-10.35, 8.31, 35.02], [-8.93, 1.21, 35.02], [-11.76, 5.91, 35.02], [-10.34, 1.19, 32.91], [-11.75, 8.28, 32.9], [-8.93, 8.35, 32.93], [-12.42, -0.0, 30.74], [-10.98, 7.18, 30.75], [-9.59, -0.02, 30.78], [-8.2, -0.03, 28.47], [-9.59, 7.16, 28.66], [-10.84, 0.15, 28.76]], "largest_force_eV_per_A": 0.073}, "notes_on_the_results": {"warnings": ["The interface has rearranged, moving an atom of S in SiS₂ by 1.5 Å. The work includes that, and another search could end elsewhere."]}, "run_times": ["structure search with the learned potential PET-MAD and D3 (270 atoms): 615 s on 16 vCPUs (AMD EPYC).", "r²SCAN+rVV10 potentials and edges of a bulk crystal in our DFT code (6 atoms): 4 s on 16 vCPUs (AMD EPYC).", "HSE06 band edges of a bulk crystal in our DFT code (6 atoms): 7 s on 16 vCPUs (AMD EPYC).", "r²SCAN+rVV10 relaxation of a slab in our DFT code, 3 runs (126 to 270 atoms): 50 to 1,260 s each on 16 vCPUs (AMD EPYC).", "r²SCAN+rVV10 single point of a slab in our DFT code (270 atoms): 252 s on 60 vCPUs (AMD EPYC).", "r²SCAN+rVV10 single point of a slab in our DFT code, 2 runs (126 to 144 atoms): 33 to 131 s each on 16 vCPUs (AMD EPYC, Intel Xeon)."]}